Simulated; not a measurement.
{"film": "amorphous In–Zn oxide (In:Zn = 1:1)", "defect": "an oxygen vacancy", "series": "Oxygen vacancies in amorphous In–Zn oxide (In:Zn = 1:1), from site to site", "method": "Plane-wave PAW DFT in our DFT code, at the one k-point (¼, ¼, ¼) and at the film's own fixed lattice. r²SCAN found the structures, with the middle of a smooth cutoff at 330 eV in the searches and then at 540 eV. HSE06, DD-PBE0 and HISS are single points at those structures, at 510 eV. DD-PBE0 has 1/ε∞ = 0.248 of exact exchange, by the film's calculated ε∞, and HISS is a double range-separated hybrid. An even number of electrons was relaxed without spin, and then tested for a lower magnetic state in r²SCAN, but in the hybrids only at saddles with a narrow gap. \"HSE06, relaxed\" is no single point, but has each structure converged again in HSE06. At each charge DFT relaxed starting structures about the site, and for a full shell that stayed there a learned potential proposed more. The lowest form at the site was taken, which needn't be the lowest in the cell. Where hops were searched, it then settled, step by step, into any lower minimum that it reaches with its electrons kept, either over less than 0.2 eV or, if that minimum is no hop away, by a way no higher than its lowest hop. Values are for the settled form unless they say otherwise. A vacancy lies at that O site of the perfect film which is left over when all O are matched to those by the least movement, so it can move while trapped electrons stay on some of the same metals. An ionised one often settles at another site, and its main level then includes that move. Annealing, which wasn't done, would let an ionised one find lower sites and the glass close up further about it, and so raise its levels. A hop moves an O or H by over 1.5 Å to another site, or changes what an H is bonded to. It keeps any trapped electrons at every minimum and saddle on its way, and in r²SCAN has a barrier back of at least 0.15 eV. Its barrier is r²SCAN's highest saddle over the start, with no zero-point energy or correction for images. Where it has several, those within 0.1 eV of that one were tested too, and some lower ones, as where its prefactor is large. Its rate adds the waiting time over any of them that lengthens the wait by a quarter or more in some method. An untested one may still be the slowest. A rate is along that one way, and counts no time in any minimum but the start. A hop's end may fall further. A single hop may be undone, so these aren't the activation energies of diffusion. Climbing-image nudged elastic bands (NEBs) ran towards the likeliest neighbouring minima. A saddle was sought at each hump, and any that converged was relaxed down both sides, until saddles, or NEBs with no hump, joined the two ends, or a few rounds had run. The lowest hops found are given, with each sort of end in turn. Rates are from harmonic transition-state theory with quantum modes and no thermal expansion, times Skodje and Truhlar's tunnelling factor for a parabolic barrier. A prefactor is one saddle's rate divided by exp(−barrier/kT), so it includes the zero-point energy, which the barrier leaves out. Every method's rate has r²SCAN's prefactor, in which any other mode within 15 cm⁻¹ of zero counts as 15. The modes are the whole cell's, at the lower cutoff. Structures and charges are r²SCAN's. In, Ga and Zn count as bonded to O within 2.65, 2.35 and 2.5 Å, and to H within 2.45, 2.2 and 2.25. A bond to O is broken or made if it passes that by 0.15 Å on both sides. Coordinates are in Å from the O, the vacant site, the H or the middle of two H.", "film's_making": "The film is modelled by 7 cubic, periodic and stoichiometric cells of 162 atoms, with no surface and no hydrogen of their own. A learned potential cooled each from a melt, at 10 K/ps from 1,900 to 700 K, at no pressure. 5 more of this film's cells were dropped for beginning to crystallise. r²SCAN relaxed the cells to zero pressure, though a cube keeps a shear stress of about 1 GPa, and aged them: it put a vacancy (neutral, and +2) or a proton at each O, or a hydride beside each metal atom, relaxed, undid that and relaxed again, and kept any form that was over 0.04 eV lower with no O–O or metal–metal bond. A wider search can still find lower ones. A sputtered or ALD film isn't made so, and its structure may differ.", "known_errors": "At 34 sites r²SCAN's search was repeated with twice the effort and another seed. Of their 50 lowest barriers, 37 stayed within 0.05 eV. The rest moved by a median of 24%, and three several-fold, mostly as the defect began in another form. At the full cutoff and with opposite finite differences, 12 hops' r²SCAN prefactors moved by 0.08 of a decade (root mean square; 20%), but the harmonic approximation itself wasn't tested. Converged again in cells eight times as large, in r²SCAN at the lower cutoff, 61 barriers moved by 0.10 eV (root mean square; 12% of their mean), and most where the defect rearranges the film widely. Nine more had saddles whose filled level lay over r²SCAN's conduction edge or within 0.3 eV of it, and at least four of those ionised. Even with their electrons kept at the defect, the nine fell by 25% on average (17% in HSE06 at those structures), and two by over 75%. At the same structures, 31 r²SCAN barriers differed in VASP by 0.05 eV (root mean square; 6%). Against the RPA at the same structures, 36 barriers of defects with H were on average 12% lower in r²SCAN, and 7 to 8% in HSE06 and DD-PBE0, while HISS's scattered by 12%. For 24 of bare vacancies, the root mean square difference was 5% in HSE06 and DD-PBE0, 10% in r²SCAN and 14% in HISS. ", "lab_check": "We found no measured barrier or rate that is known to be this defect's, so these values are unchecked. Models of films' anneals and transistors' drift that were built on like calculations have missed their tests against measurements.", "cell": {"atoms": "In36 Zn36 O90", "side_Å": 12.82, "film's_density_g/cm³": 6.32}, "site": "cell 1, site 76 (In2Zn2), an O that was chosen at random, apart from its cell's others", "charges": [{"charge": "+2", "start": {"vacant_O_site_in_the_perfect_film,_which_isn't_the_chosen_one": {"its_metals_(and_how_many_O_each_has)": "Zn at 2.01 Å (4 O), Zn at 2.05 Å (4 O), In at 2.18 Å (6 O), In at 2.19 Å (6 O)", "Bader_charge_e": -1.29, "electron's_potential_energy_over_the_mean_at_O_eV": 0.24}}, "search": "18 relaxations at neighbouring places, 39 NEBs and 37 saddles", "hops": [{"hop": "the vacancy moves", "saddles_on_the_way": 4, "at_the_highest": "a rearrangement on the way", "film's_change": {"furthest_move": "O by 2.71 Å", "move_over_0.5_Å": "2 O, 2 In and 2 Zn", "bonds_broken": "4 In–O and 4 Zn–O", "bonds_made": "3 In–O and 3 Zn–O"}, "saddle": {"its_unstable_mode_moves_most": "O", "moving_O's_metals": "Zn at 1.97 Å (4 O), In at 2.08 Å (5 O), In at 2.55 Å (6 O)", "atoms_within_3.5_Å_of_the_moving_O_xyz": "O 0.00 0.00 0.00; Zn -0.72 1.06 -1.50; In 0.46 -2.03 0.02; In 1.94 1.66 -0.02; In -1.66 1.58 1.46; O 0.39 2.46 1.29; O -2.03 2.12 -0.50; O 0.57 2.66 -1.46; O -1.50 -2.80 -0.33; O 2.16 -1.97 1.31; O 0.66 -2.35 -2.14; In -2.97 -1.39 0.13; O 2.70 0.91 1.96; O 3.29 0.29 -1.03; O -0.89 0.42 -3.31", "imaginary_wavenumber_cm⁻¹": 100}, "end": {"metals_about_the_emptied_site": "In3Zn"}, "end_over_the_start_eV": {"r²SCAN": 0.7, "HSE06": 0.55, "DD-PBE0": 0.56, "HISS": 0.43, "HSE06, relaxed": 0.52}, "barrier_eV": {"r²SCAN": 0.85, "HSE06": 0.86, "DD-PBE0": 0.87, "HISS": 0.94, "HSE06, relaxed": 0.86}, "barrier's_range_across_methods": {"eV": 0.09, "percent_of_their_mean": 10}, "zero-point_change_eV": -0.02, "other_saddles_that_slow_it": [{"over_r²SCAN's_highest_eV": {"r²SCAN": -0.04, "HSE06": -0.16, "DD-PBE0": -0.16, "HISS": -0.32}, "imaginary_wavenumber_cm⁻¹": 72, "zero-point_change_eV": 0.03, "prefactor_THz": {"100 °C": 8.8, "250 °C": 11.0, "400 °C": 12.0}}, {"over_r²SCAN's_highest_eV": {"r²SCAN": -0.06, "HSE06": -0.14, "DD-PBE0": -0.14, "HISS": -0.25}, "imaginary_wavenumber_cm⁻¹": 41, "zero-point_change_eV": 0.01, "prefactor_THz": {"100 °C": 15.0, "250 °C": 17.0, "400 °C": 18.0}}], "rates": {"100 °C": {"prefactor_THz": 72.0, "log10_of_the_rate_per_second": {"r²SCAN": 1.7, "HSE06": 2.1, "DD-PBE0": 2.1, "HISS": 1.2, "HSE06, relaxed": 2.2}, "range_in_decades": 1.1}, "250 °C": {"prefactor_THz": 73.0, "log10_of_the_rate_per_second": {"r²SCAN": 4.9, "HSE06": 5.4, "DD-PBE0": 5.4, "HISS": 4.8, "HSE06, relaxed": 5.5}, "range_in_decades": 0.7}, "400 °C": {"prefactor_THz": 73.0, "log10_of_the_rate_per_second": {"r²SCAN": 6.7, "HSE06": 7.2, "DD-PBE0": 7.2, "HISS": 6.8, "HSE06, relaxed": 7.2}, "range_in_decades": 0.5}}, "notes": ["Its rates count the other saddles given too, while the barrier and the prefactor beside them are those of r²SCAN's highest alone. A height over it is from single points at both saddles, as the search left them, with spin tested only at a narrow gap. Relaxed HSE06 takes HSE06's."]}, {"hop": "the vacancy moves", "saddles_on_the_way": 1, "film's_change": {"furthest_move": "O by 2.55 Å", "move_over_0.5_Å": "1 O and 2 In", "bonds_broken": "6 In–O and 4 Zn–O", "bonds_made": "2 In–O and 1 Zn–O"}, "saddle": {"its_unstable_mode_moves_most": "O", "moving_O's_metals": "Zn at 2.09 Å (4 O), In at 2.09 Å (5 O), In at 2.24 Å (5 O)", "atoms_within_3.5_Å_of_the_moving_O_xyz": "O 0.00 0.00 0.00; Zn -1.10 0.06 -1.77; In 1.66 0.76 -1.02; In -1.93 -0.22 1.12; O -0.07 1.82 -1.93; O -2.46 0.85 -0.60; O -1.50 -2.30 1.08; In -1.17 2.71 -0.31; O 2.40 -0.54 1.77; Zn 1.34 0.82 2.60; O 2.95 -0.95 -1.32", "imaginary_wavenumber_cm⁻¹": 80}, "end": {"metals_about_the_emptied_site": "In3Zn"}, "end_over_the_start_eV": {"r²SCAN": 0.79, "HSE06": 0.6, "DD-PBE0": 0.6, "HISS": 0.41, "HSE06, relaxed": 0.57}, "barrier_eV": {"r²SCAN": 1.14, "HSE06": 1.07, "DD-PBE0": 1.08, "HISS": 1.11, "HSE06, relaxed": 1.06}, "barrier's_range_across_methods": {"eV": 0.08, "percent_of_their_mean": 7}, "zero-point_change_eV": -0.01, "rates": {"100 °C": {"prefactor_THz": 7.9, "log10_of_the_rate_per_second": {"r²SCAN": -2.5, "HSE06": -1.6, "DD-PBE0": -1.6, "HISS": -2.1, "HSE06, relaxed": -1.5}, "range_in_decades": 1.1}, "250 °C": {"prefactor_THz": 8.1, "log10_of_the_rate_per_second": {"r²SCAN": 1.9, "HSE06": 2.6, "DD-PBE0": 2.6, "HISS": 2.2, "HSE06, relaxed": 2.7}, "range_in_decades": 0.8}, "400 °C": {"prefactor_THz": 8.2, "log10_of_the_rate_per_second": {"r²SCAN": 4.4, "HSE06": 4.9, "DD-PBE0": 4.9, "HISS": 4.6, "HSE06, relaxed": 5.0}, "range_in_decades": 0.6}}}, {"hop": "the vacancy moves", "saddles_on_the_way": 1, "film's_change": {"furthest_move": "O by 2.62 Å", "move_over_0.5_Å": "3 O and 2 Zn", "bonds_broken": "4 In–O and 2 Zn–O", "bonds_made": "1 In–O and 2 Zn–O"}, "saddle": {"its_unstable_mode_moves_most": "O", "moving_O's_metals": "Zn at 1.93 Å (3 O), Zn at 1.98 Å (4 O), In at 2.06 Å (5 O)", "atoms_within_3.5_Å_of_the_moving_O_xyz": "O 0.00 0.00 0.00; Zn -1.91 0.11 -0.24; Zn 0.00 -1.65 -1.10; In 1.40 0.47 1.44; O -1.71 -0.89 -1.84; O 2.06 1.41 -1.42; O -0.34 1.13 2.71; O 2.79 -0.92 0.53; In 0.25 2.17 -2.09; O -2.69 1.00 1.21; O 1.61 -2.07 -2.11; O -0.06 -3.43 -0.23", "imaginary_wavenumber_cm⁻¹": 51}, "end": {"metals_about_the_emptied_site": "In3Zn"}, "end_over_the_start_eV": {"r²SCAN": 1.01, "HSE06": 0.94, "DD-PBE0": 0.94, "HISS": 0.9, "HSE06, relaxed": 0.93}, "barrier_eV": {"r²SCAN": 1.17, "HSE06": 1.08, "DD-PBE0": 1.09, "HISS": 1.01, "HSE06, relaxed": 1.08}, "barrier's_range_across_methods": {"eV": 0.16, "percent_of_their_mean": 15}, "zero-point_change_eV": 0.05, "rates": {"100 °C": {"prefactor_THz": 1.4, "log10_of_the_rate_per_second": {"r²SCAN": -3.7, "HSE06": -2.5, "DD-PBE0": -2.6, "HISS": -1.4, "HSE06, relaxed": -2.5}, "range_in_decades": 2.2}, "250 °C": {"prefactor_THz": 1.8, "log10_of_the_rate_per_second": {"r²SCAN": 1.0, "HSE06": 1.8, "DD-PBE0": 1.8, "HISS": 2.6, "HSE06, relaxed": 1.8}, "range_in_decades": 1.6}, "400 °C": {"prefactor_THz": 2.0, "log10_of_the_rate_per_second": {"r²SCAN": 3.5, "HSE06": 4.2, "DD-PBE0": 4.1, "HISS": 4.8, "HSE06, relaxed": 4.2}, "range_in_decades": 1.2}}}]}, {"charge": "0", "start": {"vacant_O_site_in_the_perfect_film": {"its_metals_(and_how_many_O_each_has)": "Zn at 1.90 Å (4 O), Zn at 2.04 Å (4 O), In at 2.11 Å (6 O), In at 2.21 Å (6 O)", "Bader_charge_e": -1.28, "electron's_potential_energy_over_the_mean_at_O_eV": 0.02}, "trapped_electrons": {"of_the_highest_filled_level": "Zn with 3 O has 17% (and gains 0.46 e), In with 5 O has 12% (and gains 0.40 e), Zn with 3 O has 7% (and gains 0.16 e)", "closest_of_those_metals": "Zn–Zn at 2.71 Å, against 2.85 in the perfect film"}}, "search": "12 relaxations at neighbouring places, 15 NEBs and 15 saddles", "ionising": "It can give electrons to the conduction band. In r²SCAN the lowest such way found has its top 0.15 eV over the start. That is only an upper bound, and has no rate, since the band lies well over its true edge at this k-point. That way is lower than any hop that was found at this charge, so in r²SCAN it would probably ionise first.", "hops": [{"hop": "the vacancy moves", "saddles_on_the_way": 1, "film's_change": {"furthest_move": "O by 2.79 Å", "move_over_0.5_Å": "1 O and 1 Zn", "bonds_broken": "2 In–O and 1 Zn–O", "bonds_made": "2 In–O and 1 Zn–O"}, "saddle": {"its_unstable_mode_moves_most": "O", "moving_O's_metals": "Zn at 1.86 Å (3 O), Zn at 1.90 Å (4 O), Zn at 2.13 Å (4 O)", "atoms_within_3.5_Å_of_the_moving_O_xyz": "O 0.00 0.00 0.00; Zn -0.19 -0.31 -1.82; Zn -0.71 0.52 1.68; Zn 1.05 -1.59 0.95; O 1.05 -0.08 2.30; In 0.83 2.59 -0.63; O 0.77 1.28 -2.49; In -1.61 -2.43 -0.83; O 2.58 1.78 0.23; O -2.10 -0.75 2.38; O -1.84 0.17 -2.77; Zn 3.35 0.08 -0.64", "imaginary_wavenumber_cm⁻¹": 215}, "end": {"trapped_electrons": {"of_the_highest_filled_level": "In with 4 O has 10% (and gains 0.63 e), Zn with 3 O has 9% (and gains 0.32 e), Zn with 3 O has 7% (and gains 0.28 e)", "closest_of_those_metals": "In–Zn at 2.67 Å, against 3.08 in the perfect film"}, "metals_about_the_emptied_site": "InZn3"}, "end_over_the_start_eV": {"r²SCAN": -0.38, "HSE06": -0.44, "DD-PBE0": -0.46, "HISS": -0.61, "HSE06, relaxed": -0.38}, "barrier_eV": {"r²SCAN": 1.59, "HSE06": 1.82, "DD-PBE0": 1.85, "HISS": 2.14, "HSE06, relaxed": 1.85}, "barrier's_range_across_methods": {"eV": 0.56, "percent_of_their_mean": 30}, "zero-point_change_eV": -0.05, "rates": {"100 °C": {"prefactor_THz": 110.0, "log10_of_the_rate_per_second": {"DD-PBE0": -11.0, "HISS": -14.9}, "range_in_decades": 3.9}, "250 °C": {"prefactor_THz": 91.0, "log10_of_the_rate_per_second": {"DD-PBE0": -3.9, "HISS": -6.7}, "range_in_decades": 2.8}, "400 °C": {"prefactor_THz": 85.0, "log10_of_the_rate_per_second": {"DD-PBE0": 0.1, "HISS": -2.1}, "range_in_decades": 2.2}}, "notes": ["At the saddle, in r²SCAN, HSE06 and relaxed HSE06, the highest filled level lies over the conduction edge or within 0.3 eV of it, so in a larger cell the band may take its electrons."]}], "notes": ["At the start, in r²SCAN, the highest filled level lies over the conduction edge or within 0.3 eV of it, so in a larger cell the band may take its electrons."]}], "note_on_the_runs": "A run of rough relaxations has up to four, with the time of all and the steps of the longest.", "run_times": ["rough r²SCAN relaxations of a search, in our DFT code, 9 runs (161 atoms): 239 to 484 s each on 8 vCPUs (AMD EPYC).", "rough r²SCAN bands, with their saddles and descents, in our DFT code, 54 runs (161 atoms): 97 to 1,595 s each on 8 vCPUs (AMD EPYC, Intel Xeon).", "r²SCAN saddle search and single point, in our DFT code, 5 runs (161 atoms): 173 to 419 s each on 8 vCPUs (AMD EPYC, Intel Xeon).", "single points in HSE06, DD-PBE0, HISS, with the search for lower states, in our DFT code, 8 runs (161 atoms): 35 to 91 s each on one H200.", "HSE06 saddle search and single point, in our DFT code, 4 runs (161 atoms): 27 to 43 s each on one H200.", "r²SCAN relaxation and single point, in our DFT code, 4 runs (161 atoms): 140 to 223 s each on 8 vCPUs (AMD EPYC).", "HSE06 relaxation and single point, in our DFT code, 4 runs (161 atoms): 19 to 20 s each on one H200.", "the whole cell's rough r²SCAN force constants, by finite differences, in our DFT code, 6 runs (161 atoms): 147 to 200 s each on one H200.", "the whole cell's rough r²SCAN force constants, by finite differences, in our DFT code, 2 runs (161 atoms): 175 to 177 s each on one H100.", "single points in r²SCAN, HSE06, DD-PBE0, HISS, with the search for lower states, in our DFT code, 3 runs (161 atoms): 42 to 60 s each on one H100."]}